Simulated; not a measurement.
{"material": "Pm-3m TaIr₃(100) on Fd-3m Co₃O₄(100)", "family": "metals on semiconductors and insulators", "design": {"substrate": "Co3O4", "film": "TaIr3", "fit": 1}, "method": "One abrupt interface between two stoichiometric slabs in vacuum, at 0 K, with the film strained to the substrate. Indices are on the axes of each space group's standard setting. Each crystal was relaxed beforehand in r²SCAN+rVV10 in VASP. The learned potential PET-MAD ranked its faces and endings, and with D3 chose the arrangement, and but for magnetic metals and some other magnets set the film's thinning and inner displacements and each slab's far face, which DFT holds as they are. r²SCAN+rVV10 in our DFT code (PAW, 480 eV, dipole correction) relaxed up to 6 Å on each side of the interface, and the same atoms of each slab alone, for up to three pairs of endings. The values are those of the pair with the highest work of separation less the cost of its two cuts, which is the potential's less what the bare slabs gain in DFT. Band edges are those of the unstrained bulk crystals in HSE06, plus any spin–orbit shift from r²SCAN in VASP, lined up by the atoms' potentials in each slab's middle, and followed to the interface along any field there.", "check_against_measurements": {"summary": "The barriers were compared with published measurements on 249 pairs, whatever face was measured and with a pair's two barriers related by its measured gap, and were 0.45 eV off for electrons and 0.53 for holes (root mean square), with the largest misses on wide gaps. Their differences between two substrates under one metal beat predicting none, though for electrons only narrowly without the gaps of over 5 eV, but those between two metals on one substrate didn't: they were 0.44 eV off against 0.38, though 70% of those measured at 0.2 eV or more had the right sign. The works were compared with those of 62 pairs, mostly from liquid drops on ceramics or glass and then raised by 28% (the median by which the solid metals' calculated surface energies exceed their liquids' measured surface tensions), and were 0.76 J/m² too high on average, most of all on nitrides, SiC and diamond, and their differences were worse than predicting none (1.04 against 0.54 J/m²). The dipole is unchecked. Where two metals' barriers were calculated to differ by 0.65 eV or more, the measured difference was typically a third of that, so a ranking of metals is the calculation's, and may not hold in real contacts. The 25 electron barriers that were calculated at 0.6 eV or less, with 1.5 eV or more for holes, were 0.5 eV too low on average. About a fifth of the library was added after this comparison: most of its magnets, ordered alloys and semimetals, every crystal of over 24 atoms, and those with Pr, Nd or a noble gas. Eleven electron barriers with those metals, seven of them Cr's, were then 0.77 eV off, or 0.43 without Cr on BN, which was 2.2 eV too low. Three more were stopped unfinished.", "properties": {"electron barrier": {"bar": "missed, with an error in a change of substrate of 0.63 eV, against a bar of 0.40 and 1.31 for predicting no change", "least_change_taken_as_resolved": "0.65 eV"}, "hole barrier": {"bar": "missed, with an error in a change of substrate of 0.80 eV, against a bar of 0.40 and 1.71 for predicting no change", "least_change_taken_as_resolved": "0.8 eV"}}, "failed": {"a barrier's change between two metals on one substrate": "an error of 0.44 eV, against a bar of 0.40 and 0.38 for predicting no change", "work of separation": "an error in a change of 1.04 J/m², against a bar of 0.45 and 0.54 for predicting no change"}}, "known_limit": "Against measurements of liquid metals on crystals with a gap, this method's works of separation did worse than predicting no change. They are those of ideal, clean faces, and can be many times the measured ones, above all on diamond, SiC and nitrides. Our DFT code often warns that a k-mesh, which is shifted off Γ, lacks the crystal's symmetry. For 107 bulk crystals with that warning, the HSE06 gaps were within 0.1 eV of VASP's. Its effect on the slabs is untested.", "warnings": ["HSE06 can miss a magnet's gap by over 1 eV. It makes those of iron(III)'s and chromium(III)'s oxides too wide, and those of manganese(II)'s compounds too narrow.", "Nothing tests how far the two crystals would react in time, or whether this interface could be grown. Other faces, endings or oxygen contents can give very different values."], "caution": "Some of these results are doubtful; see the notes after them.", "substrate": {"formula": "Co3O4", "space_group": "Fd-3m", "lattice_lengths_A": [8.024, 8.024, 8.024], "face": "(100)", "cells_in_the_ending": 1, "outer_planes_before_relaxing": "CoO₂, Co at 1.1 Å, Co₂O₄ at 2.1 Å (the cut goes through a plane of Co₂O₄, and leaves it partly filled, with CoO₂)", "on_the_relaxed_bare_face": "each element's outermost atom lies at a depth of 0.0 Å for O and 0.3 Å for Co", "space_group_note": "The group is that without the spins. The cell was relaxed in a magnetic order of lower symmetry.", "hse06_gap_eV": 3.2, "r2scan_rvv10_gap_without_spin_orbit_coupling_eV": 1.04, "spin_orbit_coupling_included": false, "bare_ionisation_energy_eV": 7.34, "bare_electron_affinity_eV": 4.14}, "film": {"formula": "TaIr3", "space_group": "Pm-3m", "lattice_lengths_A": [3.886, 3.886, 3.886], "face": "(100)", "cells_in_the_ending": 1, "outer_planes_before_relaxing": "TaIr, Ir₂ at 1.9 Å", "on_the_relaxed_bare_face": "each element's outermost atom lies at a depth of 0.0 Å for Ir and 0.0 Å for Ta", "note": "The lattice lengths are the unstrained crystal's, and the bare levels the strained film's.", "bare_work_function_eV": 5.02}, "fit": "2 cells of TaIr₃(100) on 1 of Co₃O₄(100), with [01-1] along [011], in 32.2 Å² and 101 atoms; the film is strained by +3.2% and +3.2% in the plane and −2.1% along its normal", "values": {"electron_barrier_eV": 1.55, "hole_barrier_eV": 1.65, "work_of_separation_J_per_m2": 4.61, "shortest_distance_across_A": 1.88, "interface_dipole_eV": -0.68}, "standard_errors": {}, "definitions": {"electron_barrier_eV": "The substrate's conduction edge less the Fermi level.", "hole_barrier_eV": "The Fermi level less the substrate's valence edge.", "work_of_separation_J_per_m2": "The energy to part the interface into two relaxed slabs, with the film still strained.", "shortest_distance_across_A": "The shortest distance between an atom of the substrate and one of the film.", "interface_dipole_eV": "How far joining raises the film's levels against the substrate's, from where a common vacuum level puts them."}, "search": ["the learned potential PET-MAD, with D3's dispersion, relaxed 32 placings of 2 pairs of endings, and has a work of separation of 5.01 J/m² for this one", "Co₃O₄ ends, before relaxing and in one cell of its face, in CoO₂, Co at 1.1 Å, Co₂O₄ at 2.1 Å (the cut goes through a plane of Co₂O₄, and leaves it partly filled, with CoO₂)", "TaIr₃ ends, before relaxing and in one cell of its face, in TaIr, Ir₂ at 1.9 Å", "the potential has no spin, and was given Ni in place of Co", "in the search, magnetic Co₃O₄ kept its bulk's structure throughout"], "other_endings": [], "bonding": "shortest distance across 1.88 Å (Ta–O, the film's atom first); contacts within 1.17 times their covalent radii and 0.7 Å of both atoms' shortest: Ta–O 6.2 per nm² at 1.88–1.89 Å, Ir–Co 9.3 per nm² at 2.65–2.72 Å", "magnetism": ["bulk Co₃O₄ is antiferromagnetic, with 2.5 µB on Co, which came lowest from 2 collinear starts in VASP's r²SCAN before it was relaxed, by 16 meV for each magnetic atom; longer and non-collinear orders weren't tried, and the real crystal's may differ", "in our DFT code's spheres, which differ from VASP's, its magnetic atoms nearest the interface have 2.3 µB on Co, against 2.3 µB on Co at the bare face; inside the slab they have 2.3 µB on Co", "Co₃O₄'s cells are counted as magnetic ones, and its slab's moments needn't cancel", "with spins started as in the bulk, the joined cell has 1.0 µB, and its parts −3.0"], "moments_of_the_structures_atoms_bohr_magnetons": [-0.36, 2.22, 0.23, -2.52, 0.03, 0.13, -0.05, -0.13, -0.08, -0.08, 2.31, -0.06, -0.06, 0.01, 0.0, 0.04, 0.05, -2.33, 0.05, 0.05, -0.0, -0.0, -0.05, -0.05, 2.32, -0.05, -0.05, 0.0, -0.0, 0.05, 0.05, -2.33, 0.05, 0.05, -0.0, -0.0, -0.05, -0.05, 2.33, -0.05, -0.05, 0.0, 0.0, 0.05, 0.05, -2.33, 0.05, 0.05, -0.0, -0.0, -0.05, -0.05, 2.33, -0.05, -0.05, -0.0, -0.0, 0.05, 0.05, -2.34, 0.05, 0.05, 0.0, -0.0, -0.04, -0.05, 2.27, -0.05, -0.04, -0.01, 0.02, 0.09, 0.0, -2.33, 0.01, 1.56, -0.01, 0.01, 0.02, -0.0, -0.0, -0.0, -0.0, -0.0, -0.0, 0.0, -0.01, -0.0, 0.08, 0.01, 0.01, -0.0, 0.01, -0.0, -0.0, 0.0, -0.0, 0.01, -0.0, -0.0, -0.02], "structure": {"cell_A": [[5.674, 0.0, 0.0], [0.0, 5.674, 0.0], [0.0, 0.0, 48.0]], "symbols": "O Co O Co O O Co Co O O Co O O Co Co O O Co O O Co Co O O Co O O Co Co O O Co O O Co Co O O Co O O Co Co O O Co O O Co Co O O Co O O Co Co O O Co O O Co Co O O Co O O Co Co O O Co O Co O Ir Ir Ta Ir Ir Ir Ta Ir Ir Ir Ta Ir Ir Ir Ta Ir Ir Ir Ta Ir Ir Ir Ta Ir", "substrate_atoms": 77, "positions_from_the_learned_potential_A": [[4.11, 5.67, 7.31], [2.84, 1.42, 7.41], [1.56, 2.84, 7.52], [-0.0, 5.67, 8.42], [2.84, 4.11, 9.32], [2.84, 1.56, 9.32], [1.42, 2.84, 9.42], [4.26, 2.84, 9.42], [-0.0, 1.56, 9.52], [-0.0, 4.11, 9.52], [2.84, 5.67, 10.42], [4.4, 2.84, 11.32], [1.27, 2.84, 11.32], [0.0, 4.26, 11.43], [5.67, 1.42, 11.43], [1.27, 5.67, 11.53], [4.4, 5.67, 11.53], [2.84, 2.84, 12.43], [0.0, 1.27, 13.33], [0.0, 4.4, 13.33], [4.26, 5.67, 13.43], [1.42, -0.0, 13.43], [2.84, 4.4, 13.53], [2.84, 1.27, 13.53], [0.0, 2.84, 14.43], [1.56, -0.0, 15.33], [4.11, -0.0, 15.33], [2.84, 1.42, 15.44], [2.84, 4.26, 15.44], [4.11, 2.84, 15.54], [1.56, 2.84, 15.54], [5.67, -0.0, 16.44], [2.84, 4.11, 17.34], [2.84, 1.56, 17.34], [1.42, 2.84, 17.44], [4.26, 2.84, 17.44], [0.0, 1.56, 17.55], [0.0, 4.11, 17.55], [2.84, -0.0, 18.45], [4.4, 2.84, 19.35], [1.27, 2.84, 19.35], [-0.0, 4.26, 19.45], [-0.0, 1.42, 19.45], [1.27, -0.0, 19.55], [4.4, -0.0, 19.55], [2.84, 2.84, 20.45], [0.0, 1.27, 21.35], [0.0, 4.4, 21.35], [4.26, 5.67, 21.45], [1.42, -0.0, 21.45], [2.84, 4.4, 21.56], [2.84, 1.27, 21.56], [0.0, 2.84, 22.46], [1.56, -0.0, 23.36], [4.11, 5.67, 23.36], [2.84, 1.42, 23.46], [2.84, 4.26, 23.46], [4.11, 2.84, 23.56], [1.56, 2.84, 23.56], [0.0, 0.0, 24.46], [2.84, 4.11, 25.36], [2.84, 1.56, 25.36], [1.42, 2.84, 25.47], [4.26, 2.84, 25.47], [0.0, 1.56, 25.57], [0.0, 4.11, 25.57], [2.84, 5.67, 26.47], [4.4, 2.84, 27.37], [1.27, 2.84, 27.37], [0.0, 4.26, 27.47], [-0.0, 1.42, 27.47], [1.27, 5.67, 27.58], [4.4, 5.67, 27.58], [2.84, 2.84, 28.48], [0.0, 4.4, 29.38], [1.42, 5.67, 29.48], [2.84, 1.27, 29.58], [1.37, 2.79, 40.69], [4.21, 2.79, 40.69], [5.62, 4.21, 38.99], [5.62, 1.37, 38.93], [1.37, 2.79, 36.99], [4.2, 2.79, 36.99], [5.61, 4.22, 35.17], [5.62, 1.36, 35.09], [1.35, 2.82, 33.24], [4.22, 2.81, 33.2], [5.59, 4.15, 31.23], [0.01, 1.38, 31.38], [4.2, 5.62, 40.69], [1.37, 5.63, 40.69], [2.79, 1.37, 38.99], [2.78, 4.21, 38.93], [4.2, 5.63, 36.99], [1.36, 5.63, 36.99], [2.79, 1.36, 35.14], [2.79, 4.21, 35.1], [4.21, 5.6, 33.16], [1.35, 5.59, 33.21], [2.77, 1.42, 31.43], [2.74, 4.18, 31.3]], "relaxed_positions_A": [[4.11, 5.67, 7.31], [2.84, 1.42, 7.41], [1.56, 2.84, 7.52], [0.0, 5.67, 8.42], [2.84, 4.11, 9.32], [2.84, 1.56, 9.32], [1.42, 2.84, 9.42], [4.26, 2.84, 9.42], [0.0, 1.56, 9.52], [0.0, 4.11, 9.52], [2.84, 5.67, 10.42], [4.4, 2.84, 11.32], [1.27, 2.84, 11.32], [0.0, 4.26, 11.43], [5.67, 1.42, 11.43], [1.27, 5.67, 11.53], [4.4, 5.67, 11.53], [2.84, 2.84, 12.43], [0.0, 1.27, 13.33], [0.0, 4.4, 13.33], [4.26, 5.67, 13.43], [1.42, 0.0, 13.43], [2.84, 4.4, 13.53], [2.84, 1.27, 13.53], [0.0, 2.84, 14.43], [1.56, 0.0, 15.33], [4.11, 0.0, 15.33], [2.84, 1.42, 15.44], [2.84, 4.26, 15.44], [4.11, 2.84, 15.54], [1.56, 2.84, 15.54], [5.67, 0.0, 16.44], [2.84, 4.11, 17.34], [2.84, 1.56, 17.34], [1.42, 2.84, 17.44], [4.26, 2.84, 17.44], [0.0, 1.56, 17.55], [0.0, 4.11, 17.55], [2.84, 0.0, 18.45], [4.4, 2.84, 19.35], [1.27, 2.84, 19.35], [0.0, 4.26, 19.45], [0.0, 1.42, 19.45], [1.27, 0.0, 19.55], [4.4, 0.0, 19.55], [2.84, 2.84, 20.45], [0.0, 1.27, 21.35], [0.0, 4.4, 21.35], [4.26, 5.67, 21.45], [1.42, 0.0, 21.45], [2.84, 4.4, 21.56], [2.84, 1.27, 21.56], [0.0, 2.84, 22.46], [1.56, 0.0, 23.36], [4.11, 5.67, 23.36], [2.84, 1.42, 23.46], [2.84, 4.26, 23.46], [4.11, 2.84, 23.56], [1.56, 2.84, 23.56], [0.0, 0.0, 24.47], [2.83, 4.1, 25.35], [2.83, 1.57, 25.35], [1.43, 2.84, 25.47], [4.24, 2.83, 25.46], [0.01, 1.59, 25.54], [-0.0, 4.09, 25.55], [2.87, 5.68, 26.49], [4.38, 2.84, 27.38], [1.29, 2.83, 27.39], [-0.02, 4.25, 27.41], [-0.02, 1.39, 27.43], [1.23, 5.66, 27.48], [4.48, 5.67, 27.39], [2.85, 2.9, 28.6], [0.08, 4.31, 29.25], [1.5, 5.49, 29.42], [2.86, 1.04, 29.24], [1.47, 2.6, 40.45], [4.31, 2.6, 40.45], [5.73, 4.02, 38.75], [5.72, 1.18, 38.69], [1.47, 2.6, 36.75], [4.3, 2.6, 36.75], [5.74, 4.04, 34.91], [5.73, 1.17, 34.87], [1.47, 2.61, 33.0], [4.31, 2.61, 33.03], [5.6, 3.9, 31.07], [0.09, 1.21, 31.16], [4.31, 5.43, 40.45], [1.47, 5.44, 40.45], [2.89, 1.18, 38.75], [2.89, 4.01, 38.69], [4.31, 5.44, 36.75], [1.47, 5.44, 36.75], [2.87, 1.16, 34.9], [2.88, 4.03, 34.87], [4.31, 5.43, 32.95], [1.47, 5.43, 32.94], [2.99, 1.29, 31.11], [2.85, 3.97, 31.11]], "largest_force_eV_per_A": 0.076}, "notes_on_the_results": {"warnings": ["Alone, the slab of Co₃O₄ has states deep in its gap, as a face that isn't fully reconstructed does. Its bare levels, the dipole and the work may therefore be far from a real surface's, and so may the line-up where the crystals hardly bond."]}, "run_times": ["structure search with the learned potential PET-MAD and D3 (101 atoms): 152 s on 16 vCPUs (AMD EPYC).", "r²SCAN+rVV10 potentials and edges of a bulk crystal in our DFT code (14 atoms): 15 s on 16 vCPUs (AMD EPYC).", "HSE06 band edges of a bulk crystal in our DFT code (14 atoms): 31 s on 16 vCPUs (AMD EPYC).", "r²SCAN+rVV10 relaxation of a slab in our DFT code, 5 runs (24 to 101 atoms): 28 to 4,300 s each on 16 vCPUs (AMD EPYC, Intel Xeon).", "r²SCAN+rVV10 single point of a slab in our DFT code (101 atoms): 612 s on 60 vCPUs (AMD EPYC).", "r²SCAN+rVV10 single point of a slab in our DFT code, 2 runs (24 to 77 atoms): 53 to 687 s each on 16 vCPUs (Intel Xeon)."]}